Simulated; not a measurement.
{"formula": "CrSb2Se4", "space_group": "C2/m", "property": "orbital make-up of the electronic states", "method": {"name": "r²SCAN+rVV10, with Löwdin's projections of the states", "program": "our DFT code", "known_error": "In our tests on 61 crystals, our DFT code and VASP agreed within 0.05 eV on a centre and 1 point on a share nine times in ten, but another choice of orbitals often changes a share by 10 to 60% of itself, and typically moves a centre by 0.1 eV, or by 0.3 for an early metal's d and 0.7 for a metal's p."}, "notes": ["Our DFT code projects the states on free atoms' orbitals, made orthogonal by Löwdin's method, and our own script averages over energy, so counts and shares are approximate.", "A shell's centre is the mean energy of the middle 80% of its filled states, over all its element's atoms, and its marks are the means around their 10% and 90% points. Its count includes its share of the bonds, so a formally empty shell has one too.", "Energies are from the Fermi level, and states are counted down to −17 eV. A shell may have gaps between its marks, so its centre is a mean and needn't be a level. Weight in a distant band can pull a mark far out, and the centre too.", "Densities of states are of both spins, and are converged to about 5%, except beside narrow peaks and in dips. Those at the Fermi level are averaged over about 0.1 eV, so beside a steep edge they take in its tail.", "The rest of the states lies in shells that aren't named, such as most elements' outer s, or in no orbital, as between the atoms. Most metals' empty p shells aren't projected on, so their neighbours' counts and shares take in part of that weight.", "These states are calculated without spin–orbit coupling, which would split Sb 5p and Se 4p.", "The remaining notes are on the crystal's structure and ground state.", "Without a U, r²SCAN+rVV10 can turn an insulating sulfide or selenide with moments into a metal, as r²SCAN did GaV₄S₈ in our tests, though most such metals had no gap in HSE06 either.", "r²SCAN+rVV10 can give a metal moments that are too large, or that the real one lacks, and can choose the wrong order."], "structure": {"cell": {"a": 12.977, "b": 3.991, "c": 15.242, "beta": 115.29}, "sites": [["Cr", "2a", 0, 0, 0], ["Cr", "2c", 0, 0, 0.5], ["Sb", "4i", 0.2283, 0, 0.3756], ["Sb", "4i", 0.3541, 0, 0.1335], ["Se", "4i", 0.0132, 0, 0.171], ["Se", "4i", 0.1608, 0, 0.673], ["Se", "4i", 0.345, 0, 0.9576], ["Se", "4i", 0.3993, 0, 0.5518]], "relaxed_in": "r²SCAN+rVV10", "starting_structure": "a guess, made by putting other elements into another crystal's structure, and relaxing or resizing it with learned potentials"}, "values": {"filled_shells": {"Cr 3d": {"electrons_per_atom": 4.8, "centre_eV": -2.39, "lower_mark_eV": -4.7, "upper_mark_eV": -0.9}, "Sb 5s": {"electrons_per_atom": 1.9, "centre_eV": -9.49, "lower_mark_eV": -13.7, "upper_mark_eV": -2.7}, "Sb 5p": {"electrons_per_atom": 2.5, "centre_eV": null, "lower_mark_eV": null, "upper_mark_eV": -2.2}, "Se 4p": {"electrons_per_atom": 4.5, "centre_eV": -3.93, "lower_mark_eV": -6.7, "upper_mark_eV": -2.0}}, "states_at_the_fermi_level_per_eV_per_atom": 0.19, "mean_states_per_eV_per_atom_in_ranges_from_the_fermi_level": {"−1.5 to 0 eV": 0.19, "−0.3 to 0 eV": 0.22, "0 to 0.3 eV": 0.26, "0 to 1.5 eV": 0.52}, "shares_at_the_fermi_level_percent": {"Cr 3d": 37, "Se 4p": 29, "Sb 5p": 23, "Sb 5s": 2, "the rest": 9}, "states_at_the_fermi_level_per_eV_per_atom_of_its_element": {"Cr 3d": 0.5, "Sb 5s": 0.014, "Sb 5p": 0.15, "Se 4p": 0.098}}, "ground_state": {"method": "r²SCAN+rVV10", "program": "our DFT code", "energy_above_hull_meV_per_atom": 83, "magnetic_order": "ferromagnetic"}, "notes_on_the_results": {"notes": ["Part of Sb 5p lies far down, among the s bands, which pull its lower mark down to −11.8 eV, and can pull its centre too, which comes out at −5.11 eV, so neither is given as a value.", "Within 1.5 eV of the Fermi level the density of states, per eV and atom and averaged over about 0.1 eV, is highest (0.88) at the upper end of that range. Unaveraged, it is under 0.002, as in a gap or a very light band, from about −0.93 to −0.63 eV."]}, "run_times": {"this_property": ["Our DFT code, r²SCAN+rVV10 single point with density of states (14 atoms, 9×9×9 k-mesh, 17×17×17 k-mesh for the density of states, spin-polarised): 10 min on 16 vCPUs (AMD EPYC)."]}}